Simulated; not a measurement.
{"series": "Wet etching by HO₂⁻, as an oxidant, with 3 further water molecules: A bond under the dimer of a nine-atom cage cut from Si(100) and capped with H", "what_changes": "the centre's groups", "about": "These values are gathered from the members' own records, and the series may have further members that aren't given here. A pair of members is compared in the methods that have both. The methods disagree on it if two put it in opposite orders, each by more than any stated margin, and it's otherwise too close to tell if one is within that margin. Signs are counted likewise. A percentage is null where the mean size is within the margin. Agreement between methods doesn't show that they're right.", "quantities": [{"quantity": "the free-energy barrier at 25 °C, in kJ/mol, as the largest rise from the separate reactants, their complex or an intermediate", "methods_and_checks": ["Each cluster is a free molecule, whose name gives the bond that breaks after a dash, or as atoms 1 and 2 of its SMILES, and one step's rate isn't a film's etch rate. The functionals' values are def2-TZVPD single points by PySCF 2.15.1, in SMD water unless another continuum is named, on B3LYP-D4's structures, which a learned potential proposed, and with B3LYP-D4's vibrations. Any CCSD(T) is Psi4 1.11's DLPNO, with MP2's correction to the basis limit and ωB97M-V's solvation. The separate reactants are the cluster alone, and the etchant with its waters, each at 1 mol/L but for water, which is pure. Every method's barrier is along the path whose top is the lowest found by ωB97M-V, though it may start from a minimum beside that path, and every method's highest free energy is on that same path, which needn't be the lowest by the other methods. These calculations missed their check against measurements. ωB97M-V's barriers are 13 kJ/mol (17%) off on average for molecules in water, and order 49 of 53 clearly different pairs rightly, but its differences are about as far off as the measured ones are large. Against films' etch rates it's 27 kJ/mol (30%) off for Si, Ge and their compounds, and 44 (54%) too low for metals' oxides. It orders only 24 of 35 clear pairs of films rightly, and wrongly makes nitride faster than silica in dilute HF, and Ge slower than Si in H₂O₂.", "In our oxidations by peroxides, ωB97M-V is on average 14 kJ/mol (about 12% of the barrier) above CCSD(T) at 100 highest saddles whose O–O is over 1.7 Å, by up to 49, but on average level with it at 292 shorter ones. So a barrier with a long O–O is probably too high, and its choice between two mechanisms with unlike O–O lengths is unreliable.", "The products' complex is the lowest oxidised form that was found, which may lie further steps beyond the last saddle."], "members": [{"member": "SiH–Si under the dimer of a nine-atom cage cut from Si(100) and capped with H", "note": "Oxidation in several steps. Its record lists a doubt.", "ωB97M-V": 58.8, "PBE0-D3(BJ)": 50.4, "r²SCAN-D4": 40.3, "LC-ωPBE-D3(BJ)": 90.6, "ωB97M-V in C-PCM": 53.5}, {"member": "Si(OH)–Si under the dimer of a nine-atom cage cut from Si(100) and capped with H", "note": "Oxidation in several steps.", "ωB97M-V": 30.9, "PBE0-D3(BJ)": 39.0, "r²SCAN-D4": 34.3, "LC-ωPBE-D3(BJ)": 58.1, "ωB97M-V in C-PCM": 30.1}, {"member": "SiF–Si under the dimer of a nine-atom cage cut from Si(100) and capped with H", "note": "Oxidation in several steps.", "ωB97M-V": 34.4, "PBE0-D3(BJ)": 45.6, "r²SCAN-D4": 35.9, "LC-ωPBE-D3(BJ)": 44.7, "ωB97M-V in C-PCM": 40.7}], "agreement": {"margin": 4.0, "all methods": {"on_each_member's_sign": {"agree": 3, "disagree": 0}, "on_each_pair's_order": {"agree": 2, "disagree": 1}}, "PBE0-D3(BJ) against ωB97M-V": {"on_each_member's_sign": {"agree": 3, "disagree": 0}, "on_each_pair's_order": {"agree": 2, "disagree": 0, "too_close_to_tell": 1}, "mean_difference": 3.63, "mean_absolute_difference_as_percent_of_the_mean_size": 22.3, "mean_absolute_difference_in_changes_between_members_as_percent_of_their_mean_size": 70.3}, "r²SCAN-D4 against ωB97M-V": {"on_each_member's_sign": {"agree": 3, "disagree": 0}, "on_each_pair's_order": {"agree": 2, "disagree": 0, "too_close_to_tell": 1}, "mean_difference": -4.53, "mean_absolute_difference_as_percent_of_the_mean_size": 18.9, "mean_absolute_difference_in_changes_between_members_as_percent_of_their_mean_size": 78.5}, "LC-ωPBE-D3(BJ) against ωB97M-V": {"on_each_member's_sign": {"agree": 3, "disagree": 0}, "on_each_pair's_order": {"agree": 2, "disagree": 0, "too_close_to_tell": 1}, "mean_difference": 23.1, "mean_absolute_difference_as_percent_of_the_mean_size": 55.8, "mean_absolute_difference_in_changes_between_members_as_percent_of_their_mean_size": 77.1}, "ωB97M-V in C-PCM against ωB97M-V": {"on_each_member's_sign": {"agree": 3, "disagree": 0}, "on_each_pair's_order": {"agree": 2, "disagree": 0, "too_close_to_tell": 1}, "mean_difference": 0.0667, "mean_absolute_difference_as_percent_of_the_mean_size": 10.0, "mean_absolute_difference_in_changes_between_members_as_percent_of_their_mean_size": 41.6}}}, {"quantity": "the path's highest free energy above the separate reactants at 25 °C, in kJ/mol", "methods_and_checks": ["Each cluster is a free molecule, whose name gives the bond that breaks after a dash, or as atoms 1 and 2 of its SMILES, and one step's rate isn't a film's etch rate. The functionals' values are def2-TZVPD single points by PySCF 2.15.1, in SMD water unless another continuum is named, on B3LYP-D4's structures, which a learned potential proposed, and with B3LYP-D4's vibrations. Any CCSD(T) is Psi4 1.11's DLPNO, with MP2's correction to the basis limit and ωB97M-V's solvation. The separate reactants are the cluster alone, and the etchant with its waters, each at 1 mol/L but for water, which is pure. Every method's barrier is along the path whose top is the lowest found by ωB97M-V, though it may start from a minimum beside that path, and every method's highest free energy is on that same path, which needn't be the lowest by the other methods. These calculations missed their check against measurements. ωB97M-V's barriers are 13 kJ/mol (17%) off on average for molecules in water, and order 49 of 53 clearly different pairs rightly, but its differences are about as far off as the measured ones are large. Against films' etch rates it's 27 kJ/mol (30%) off for Si, Ge and their compounds, and 44 (54%) too low for metals' oxides. It orders only 24 of 35 clear pairs of films rightly, and wrongly makes nitride faster than silica in dilute HF, and Ge slower than Si in H₂O₂.", "In our oxidations by peroxides, ωB97M-V is on average 14 kJ/mol (about 12% of the barrier) above CCSD(T) at 100 highest saddles whose O–O is over 1.7 Å, by up to 49, but on average level with it at 292 shorter ones. So a barrier with a long O–O is probably too high, and its choice between two mechanisms with unlike O–O lengths is unreliable.", "The products' complex is the lowest oxidised form that was found, which may lie further steps beyond the last saddle."], "members": [{"member": "SiH–Si under the dimer of a nine-atom cage cut from Si(100) and capped with H", "ωB97M-V": 58.8, "PBE0-D3(BJ)": 50.4, "r²SCAN-D4": 40.3, "LC-ωPBE-D3(BJ)": 90.6, "ωB97M-V in C-PCM": 53.5}, {"member": "Si(OH)–Si under the dimer of a nine-atom cage cut from Si(100) and capped with H", "ωB97M-V": 26.1, "PBE0-D3(BJ)": 30.5, "r²SCAN-D4": 22.4, "LC-ωPBE-D3(BJ)": 56.3, "ωB97M-V in C-PCM": 19.7}, {"member": "SiF–Si under the dimer of a nine-atom cage cut from Si(100) and capped with H", "ωB97M-V": 34.4, "PBE0-D3(BJ)": 45.6, "r²SCAN-D4": 35.9, "LC-ωPBE-D3(BJ)": 44.7, "ωB97M-V in C-PCM": 40.7}], "agreement": {"margin": 4.0, "all methods": {"on_each_member's_sign": {"agree": 3, "disagree": 0}, "on_each_pair's_order": {"agree": 2, "disagree": 1}}, "PBE0-D3(BJ) against ωB97M-V": {"on_each_member's_sign": {"agree": 3, "disagree": 0}, "on_each_pair's_order": {"agree": 3, "disagree": 0}, "mean_difference": 2.4, "mean_absolute_difference_as_percent_of_the_mean_size": 20.1, "mean_absolute_difference_in_changes_between_members_as_percent_of_their_mean_size": 59.9}, "r²SCAN-D4 against ωB97M-V": {"on_each_member's_sign": {"agree": 3, "disagree": 0}, "on_each_pair's_order": {"agree": 3, "disagree": 0}, "mean_difference": -6.9, "mean_absolute_difference_as_percent_of_the_mean_size": 19.9, "mean_absolute_difference_in_changes_between_members_as_percent_of_their_mean_size": 61.2}, "LC-ωPBE-D3(BJ) against ωB97M-V": {"on_each_member's_sign": {"agree": 3, "disagree": 0}, "on_each_pair's_order": {"agree": 2, "disagree": 1}, "mean_difference": 24.1, "mean_absolute_difference_as_percent_of_the_mean_size": 60.6, "mean_absolute_difference_in_changes_between_members_as_percent_of_their_mean_size": 65.7}, "ωB97M-V in C-PCM against ωB97M-V": {"on_each_member's_sign": {"agree": 3, "disagree": 0}, "on_each_pair's_order": {"agree": 3, "disagree": 0}, "mean_difference": -1.8, "mean_absolute_difference_as_percent_of_the_mean_size": 15.1, "mean_absolute_difference_in_changes_between_members_as_percent_of_their_mean_size": 38.8}}}]}